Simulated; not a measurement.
{"property": "hyperfine couplings of a paramagnetic defect, as ESR and ENDOR would see them", "host": "zinc-blende GaAs", "formula": "GaAs", "defect": "Cu on a site of Ga", "symbol": "Cu_Ga", "charge": -1, "spin_S": "1/2", "method": "HSE06 in the plane-wave PAW program VASP 6.6.1 (a patched build), in a supercell at a fixed spin. The starting structure and the spin came from an earlier search over sites, shapes and spins, in r²SCAN and HSE06 in our DFT code.", "no_result": "Its calculation didn't finish. So it has no couplings here, which says nothing of the real defect's.", "run_times": ["an HSE06 relaxation and hyperfine couplings in VASP, with no result as it passed its time limit: 60,004 s on 32 vCPUs (Intel Xeon)."]}